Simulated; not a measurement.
{"property": "migration barrier, by several methods", "host": "InGaAs2", "host_structure": "ordered zinc-blende", "defect": "interstitial O", "charge": 0, "unpaired_electrons": 0, "definition": "The highest point of the lowest path that was found on which the guest can travel without end in at least one direction, counted from the defect's lowest form (a form is a relaxed local minimum), at a fixed charge and spin. As for diffusion in equilibrium, the path needn't pass through that form, though a guest that starts there has to get out of it first. The guest may take a host atom's site while that atom stays beside it (within 3.3 Å for the lowest form, unless the path has a lower one, and about 4.7 Å on the way, or 0.3 Å more in the larger cell). It leaves out the energy to form the defect, and any trapping at others. That path is r²SCAN's, for travel within the (0 0 1) plane. A rough first look in r²SCAN tried the charges +2, 0 and −2, and set aside +2, for which it had no lowest form that held its carriers. This one was taken as the lowest of the rest over part of the gap. It needn't be the stable one at a given Fermi level.", "in_every_method": "The structures are r²SCAN's, in fixed supercells on the host's r²SCAN lattice, and the other methods' values are at those. A method shares the doubts of those that it builds on. There is no zero-point, thermal or spin–orbit term, and the two functionals have no added dispersion term. The values are for supercells with no spin polarisation, and a state with opposite moments on two parts of the defect can be lower.", "check_against_measurements": "The measured barriers were of guests and vacancies, mostly in silicon, all under 2.1 eV, and none of a halogen. RPA+ and CCSD(T) came no nearer than r²SCAN. The search can miss a lower form or path, which no later method would mend, and a measured barrier can include trapping or be along a harder direction.", "methods": [{"method": "r²SCAN", "program": "dft", "how": "Plane-wave PAW DFT, on the host's r²SCAN lattice, with the supercell fixed and all atoms free. Forms were relaxed from many starts and joined by climbing-image elastic bands, in r²SCAN at 420 eV, in 64 sites with 2×2×2 k-points. The search then went on from its low forms and hops in 144 sites with one mean-value k-point. In all it took 107 relaxations and 102 bands in r²SCAN. r²SCAN's barrier is from single points on the deciding structures, at 520 eV with 2×2×2 k-points. Those runs were made earlier, and aren't among the times below.", "known_error": "It missed 20 measured barriers in covalent semiconductors by 0.11 eV on average (at worst 0.75 too low).", "barrier_eV": 1.51}, {"method": "HSE06", "program": "dft", "how": "r²SCAN's value, plus the change from r²SCAN to HSE06 in self-consistent single points, in 64 sites at 520 eV with 2×2×2 k-points.", "known_error": "It missed 20 measured barriers in covalent semiconductors by 0.14 eV on average (at worst 0.76 too low).", "barrier_eV": 1.67}, {"method": "RPA+ on r²SCAN's orbitals", "program": "dft", "how": "r²SCAN's value, plus the change from r²SCAN to exact exchange with random-phase correlation and a local short-range correction, evaluated once on r²SCAN's orbitals. That is for the whole cell of 64 sites at 500 eV, without the cores' correlation, at the one k-point (½, ½, 0).", "known_error": "It missed 19 measured barriers in covalent semiconductors by 0.11 eV on average (at worst 0.78 too low). Another k-point moved its change by up to 0.24 eV in a test with a small gap, and by 0.03 or less in four others.", "barrier_eV": 1.52, "each_run_with_its_scf": ["34.1 minutes on 32 vCPUs, with 27 GiB", "36.1 minutes on 32 vCPUs, with 27 GiB"]}, {"method": "RPA+ on HSE06's orbitals", "program": "dft", "how": "HSE06's value, plus the change from HSE06 to exact exchange with random-phase correlation and a local short-range correction, evaluated once on HSE06's orbitals. That is for the whole cell of 64 sites at 500 eV, without the cores' correlation, at the one k-point (½, ½, 0).", "known_error": "It missed 20 measured barriers in covalent semiconductors by 0.11 eV on average (at worst 0.77 too low). Other k-points moved its change by up to 0.05 eV in five hops in Si and Ge.", "doubts": ["Some of these results are doubtful; see the notes after them."], "barrier_eV": 1.56, "each_run_with_its_scf": ["26.4 minutes on 60 vCPUs, with 49 GiB", "58.0 minutes on 60 vCPUs, with 49 GiB"], "notes_on_the_results": {"doubts": ["The program warned of gap_may_close, as given below."]}}, {"method": "CCSD(T) embedded in RPA+", "program": "dft", "how": "The value in RPA+ on HSE06's orbitals, plus the change when coupled cluster with singles, doubles and perturbative triples replaces it for 52 electrons on and around 1 O, 2 As and 1 Ga, in the same cell and at the same k-point. It keeps about 8 to 11 virtual natural orbitals for each occupied one, with an MP2 correction for more. The rest of the crystal stays in RPA+.", "known_error": "It missed 20 measured barriers in covalent semiconductors by 0.11 eV on average (at worst 0.73 too low). A larger region or more virtual orbitals moved it by up to 0.03 eV in five simple closed-shell hops.", "doubts": ["Some of these results are doubtful; see the notes after them."], "barrier_eV": 1.54, "each_run_with_its_scf_and_rpa": ["104.8 minutes on 60 vCPUs, with 49 GiB", "101.2 minutes on 60 vCPUs, with 49 GiB"], "notes_on_the_results": {"doubts": ["The region's orbitals weren't clearly set apart from the rest in both structures, so the two regions may not be alike.", "The program warned of gap_may_close, as given below."]}}], "warnings_in_those_runs": {"gap_may_close": "In an SCF for embedding: The band gap may be spurious or overestimated because this calculation uses exact exchange with too few k-points.", "correlation_precision": "With these settings, the correlated method runs partly below double precision."}, "structures": {"about": "r²SCAN's places in the smaller cell, in Å, of the atoms near the change, at the minimum and then at the saddle, where like atoms are paired by nearness. The saddle needn't lie beside the minimum, so the arrows needn't show a single hop, and an atom's periodic image may be nearer to the guest than the place that is shown. A star marks CCSD(T)'s region.", "unit_cell_ang": [[4.153, 0.0, 0.0], [0.0, 4.153, 0.0], [0.0, 0.0, 5.924]], "supercell_ang": [[0.0, 0.0, 11.847], [8.305, 8.305, 5.924], [-8.305, 8.305, -5.924]], "atoms": ["O* 0.00 0.00 0.00 → 0.19 -0.92 1.31", "As* 1.73 0.03 -0.41 → 1.47 0.04 -0.13", "Ga* -1.10 0.03 1.45 → -1.10 0.36 1.31", "As* -0.80 -2.05 2.73 → -0.77 -2.21 2.76", "As -3.06 0.04 -0.01 → -3.00 0.08 -0.11", "In 1.45 -2.15 -1.79 → 1.37 -2.02 -1.68", "In 1.44 2.22 -1.79 → 1.33 2.14 -1.67"]}, "run_times": ["r²SCAN single point, in the DFT code, 2 runs (65 atoms): 33 to 37 s each on 16 vCPUs (AMD EPYC).", "HSE06 single point, in the DFT code, 2 runs (65 atoms): 207 to 222 s each on 16 vCPUs (AMD EPYC).", "RPA+ single point on r²SCAN's orbitals, in the DFT code, 2 runs (65 atoms): 2,049 to 2,167 s each on 32 vCPUs (AMD EPYC).", "RPA+ single point on HSE06's orbitals, in the DFT code, with no result, 2 runs (65 atoms): 1,119 to 1,213 s each on 32 vCPUs (AMD EPYC).", "RPA+ single point on HSE06's orbitals, in the DFT code, 2 runs (65 atoms): 1,585 to 3,484 s each on 60 vCPUs (AMD EPYC, Intel Xeon).", "CCSD(T) within RPA+ single point on HSE06's orbitals, in the DFT code, with no result, 2 runs (65 atoms): 1,146 to 1,165 s each on 32 vCPUs (AMD EPYC).", "CCSD(T) within RPA+ single point on HSE06's orbitals, in the DFT code, 2 runs (65 atoms): 6,070 to 6,290 s each on 60 vCPUs (Intel Xeon)."]}